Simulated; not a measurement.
{"series": "Substitutional Zr at the 1/2⟨110⟩ 60° dislocation in fcc elements", "what_changes": "the host", "about": "These values are gathered from the members' own records, and the series may have further members that aren't given here. A pair of members is compared in the methods that have both. The methods disagree on it if two put it in opposite orders, each by more than any stated margin, and it's otherwise too close to tell if one is within that margin. Signs are counted likewise. A percentage is null where the mean size is within the margin. Agreement between methods doesn't show that they're right.", "quantities": [{"quantity": "the binding energy at the best place found, in eV (positive for attraction)", "methods_and_checks": ["Plane-wave PAW DFT, on periodic arrays of dislocations 1 to 4 nm apart. PBEsol relaxed the structures, or RPBE those of Fe, Co and Ni, and the other methods are single points. This kind of calculation narrowly missed its check against measurements. r²SCAN gave 9 of 13 bindings within a factor of 1.5 (median error 18%), while H in Al, N in Fe, O in Ta and Ag in Al were 36 to 70% too weak. Differences between like cases had 13 of 16 signs right, but a median error of 53%, where 50% was allowed. That covers only the hosts Al, Fe, Ni, Cu, Ag, Ta and W."], "members": [{"member": "Al", "PBEsol": 0.22, "r²SCAN": 0.37, "RPBE": 0.21}, {"member": "Cu"}, {"member": "Rh"}, {"member": "Pt"}, {"member": "Au", "PBEsol": 0.03, "r²SCAN": 0.0, "RPBE": -0.04}]}]}